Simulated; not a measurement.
{"material": "Cmcm CrB(010) on Cmcm Sr₃Sn₂O₇(100)", "family": "metals on semiconductors and insulators", "design": {"substrate": "Sr3Sn2O7", "film": "CrB", "fit": 1}, "method": "One abrupt interface between two stoichiometric slabs in vacuum, at 0 K, with the film strained to the substrate. Indices are on the axes of each space group's standard setting. Each crystal was relaxed beforehand in r²SCAN+rVV10 in VASP. The learned potential PET-MAD ranked its faces and endings, and with D3 chose the arrangement, and but for magnetic metals and some other magnets set the film's thinning and inner displacements and each slab's far face, which DFT holds as they are. r²SCAN+rVV10 in our DFT code (PAW, 480 eV, dipole correction) relaxed up to 6 Å on each side of the interface, and the same atoms of each slab alone, for up to three pairs of endings. The values are those of the pair with the highest work of separation less the cost of its two cuts, which is the potential's less what the bare slabs gain in DFT. Band edges are those of the unstrained bulk crystals in HSE06, plus any spin–orbit shift from r²SCAN in VASP, lined up by the atoms' potentials in each slab's middle, and followed to the interface along any field there.", "check_against_measurements": {"summary": "The barriers were compared with published measurements on 249 pairs, whatever face was measured and with a pair's two barriers related by its measured gap, and were 0.45 eV off for electrons and 0.53 for holes (root mean square), with the largest misses on wide gaps. Their differences between two substrates under one metal beat predicting none, though for electrons only narrowly without the gaps of over 5 eV, but those between two metals on one substrate didn't: they were 0.44 eV off against 0.38, though 70% of those measured at 0.2 eV or more had the right sign. The works were compared with those of 62 pairs, mostly from liquid drops on ceramics or glass and then raised by 28% (the median by which the solid metals' calculated surface energies exceed their liquids' measured surface tensions), and were 0.76 J/m² too high on average, most of all on nitrides, SiC and diamond, and their differences were worse than predicting none (1.04 against 0.54 J/m²). The dipole is unchecked. Where two metals' barriers were calculated to differ by 0.65 eV or more, the measured difference was typically a third of that, so a ranking of metals is the calculation's, and may not hold in real contacts. The 25 electron barriers that were calculated at 0.6 eV or less, with 1.5 eV or more for holes, were 0.5 eV too low on average. About a fifth of the library was added after this comparison: most of its magnets, ordered alloys and semimetals, every crystal of over 24 atoms, and those with Pr, Nd or a noble gas. Eleven electron barriers with those metals, seven of them Cr's, were then 0.77 eV off, or 0.43 without Cr on BN, which was 2.2 eV too low. Three more were stopped unfinished.", "properties": {"electron barrier": {"bar": "missed, with an error in a change of substrate of 0.63 eV, against a bar of 0.40 and 1.31 for predicting no change", "least_change_taken_as_resolved": "0.65 eV"}, "hole barrier": {"bar": "missed, with an error in a change of substrate of 0.80 eV, against a bar of 0.40 and 1.71 for predicting no change", "least_change_taken_as_resolved": "0.8 eV"}}, "failed": {"a barrier's change between two metals on one substrate": "an error of 0.44 eV, against a bar of 0.40 and 0.38 for predicting no change", "work of separation": "an error in a change of 1.04 J/m², against a bar of 0.45 and 0.54 for predicting no change"}}, "known_limit": "Against measurements of liquid metals on crystals with a gap, this method's works of separation did worse than predicting no change. They are those of ideal, clean faces, and can be many times the measured ones, above all on diamond, SiC and nitrides. Our DFT code often warns that a k-mesh, which is shifted off Γ, lacks the crystal's symmetry. For 107 bulk crystals with that warning, the HSE06 gaps were within 0.1 eV of VASP's. Its effect on the slabs is untested.", "warnings": ["Nothing tests how far the two crystals would react in time, or whether this interface could be grown. Other faces, endings or oxygen contents can give very different values."], "substrate": {"formula": "Sr3Sn2O7", "space_group": "Cmcm", "lattice_lengths_A": [20.533, 5.791, 5.709], "face": "(100)", "cells_in_the_ending": 1, "outer_planes_before_relaxing": "Sr₂O₂, Sn₂O₂ at 1.9 Å, O₂ at 2.3 Å", "on_the_relaxed_bare_face": "each element's outermost atom lies at a depth of 0.0 Å for O, 0.2 Å for Sr and 2.0 Å for Sn", "hse06_gap_eV": 4.13, "r2scan_rvv10_gap_without_spin_orbit_coupling_eV": 3.16, "spin_orbit_coupling_included": true, "bare_ionisation_energy_eV": 5.35, "bare_electron_affinity_eV": 1.22}, "film": {"formula": "CrB", "space_group": "Cmcm", "lattice_lengths_A": [2.905, 7.79, 2.899], "face": "(010)", "cells_in_the_ending": 1, "outer_planes_before_relaxing": "Cr, B at 0.6 Å, B at 1.6 Å, Cr at 2.3 Å", "on_the_relaxed_bare_face": "each element's outermost atom lies at a depth of 0.0 Å for Cr and 0.4 Å for B", "note": "The lattice lengths are the unstrained crystal's, and the bare levels the strained film's.", "bare_work_function_eV": 4.3}, "fit": "4 cells of CrB(010) on 1 of Sr₃Sn₂O₇(100), with [001] along [001], in 33.1 Å² and 96 atoms; the film is strained by −0.3% and −1.5% in the plane and +0.6% along its normal", "values": {"electron_barrier_eV": 0.29, "hole_barrier_eV": 3.84, "work_of_separation_J_per_m2": 1.2, "shortest_distance_across_A": 2.13, "interface_dipole_eV": 2.79}, "standard_errors": {}, "definitions": {"electron_barrier_eV": "The substrate's conduction edge less the Fermi level.", "hole_barrier_eV": "The Fermi level less the substrate's valence edge.", "work_of_separation_J_per_m2": "The energy to part the interface into two relaxed slabs, with the film still strained.", "shortest_distance_across_A": "The shortest distance between an atom of the substrate and one of the film.", "interface_dipole_eV": "How far joining raises the film's levels against the substrate's, from where a common vacuum level puts them."}, "search": ["the learned potential PET-MAD, with D3's dispersion, relaxed 32 placings of 2 pairs of endings, and has a work of separation of 1.51 J/m² for this one", "Sr₃Sn₂O₇ ends, before relaxing and in one cell of its face, in Sr₂O₂, Sn₂O₂ at 1.9 Å, O₂ at 2.3 Å", "CrB ends, before relaxing and in one cell of its face, in Cr, B at 0.6 Å, B at 1.6 Å, Cr at 2.3 Å"], "other_endings": ["in the same DFT with CrB ending in B, Cr at 0.6 Å, Cr at 2.3 Å, B at 2.9 Å, which ranks 0.07 J/m² behind: electron barrier 0.91 eV, hole barrier 3.22 eV, dipole +2.87 eV and work of separation 0.91 J/m², with a bare work function of 5.00 eV for CrB and Cr–O nearest across (its joined cell's furthest atom, of Cr, moved 0.36 Å)"], "bonding": "shortest distance across 2.13 Å (Cr–O, the film's atom first); contacts within 1.17 times their covalent radii and 0.7 Å of both atoms' shortest: Cr–O 6.0 per nm² at 2.13–2.14 Å, Cr–Sr 6.0 per nm² at 2.57 Å", "structure": {"cell_A": [[5.709, 0.0, 0.0], [0.0, 5.791, 0.0], [0.0, 0.0, 44.8]], "symbols": "O O Sr Sr O O Sn Sn O O Sr Sr O O O O Sn Sn O O Sr Sr O O O O Sr Sr O O Sn Sn O O Sr Sr O O O O Sn Sn O O Sr Sr O O Cr B B Cr Cr B B Cr Cr B B Cr Cr B B Cr Cr B B Cr Cr B B Cr Cr B B Cr Cr B B Cr Cr B B Cr Cr B B Cr Cr B B Cr Cr B B Cr", "substrate_atoms": 48, "positions_from_the_learned_potential_A": [[1.44, 1.78, 7.21], [4.27, 4.01, 7.21], [1.43, 4.23, 7.44], [4.27, 1.55, 7.43], [2.85, 5.78, 8.97], [5.7, 0.0, 8.96], [1.43, 1.44, 9.21], [4.28, 4.35, 9.21], [2.86, 2.89, 9.53], [0.01, 2.9, 9.52], [4.28, 1.47, 11.24], [1.43, 4.32, 11.24], [4.28, 4.74, 11.23], [1.42, 1.05, 11.23], [2.85, 2.9, 12.95], [0.0, 2.9, 12.95], [4.28, 4.35, 13.25], [1.43, 1.44, 13.25], [2.85, 0.0, 13.49], [0.0, 0.0, 13.49], [4.28, 1.51, 15.06], [1.43, 4.28, 15.06], [4.28, 4.03, 15.27], [1.43, 1.76, 15.27], [1.43, 4.65, 17.45], [4.28, 1.14, 17.45], [1.43, 1.39, 17.66], [4.28, 4.41, 17.66], [2.85, 2.9, 19.23], [0.0, 2.9, 19.23], [1.43, 4.34, 19.47], [4.28, 1.45, 19.47], [2.85, 0.0, 19.77], [0.0, 0.0, 19.77], [4.31, 4.36, 21.43], [1.45, 1.44, 21.43], [4.25, 1.82, 21.52], [1.39, 3.97, 21.52], [2.99, 5.65, 23.33], [0.13, 0.14, 23.33], [4.26, 1.47, 23.52], [1.4, 4.32, 23.52], [2.7, 2.75, 23.78], [5.55, 3.04, 23.77], [4.13, 4.44, 25.27], [1.27, 1.35, 25.27], [4.39, 1.2, 25.6], [1.53, 4.6, 25.6], [2.98, 4.36, 37.59], [1.55, 0.02, 37.15], [2.98, 0.02, 36.06], [1.55, 1.47, 35.41], [2.98, 0.02, 33.8], [1.55, 1.47, 33.18], [2.98, 1.47, 32.15], [1.55, 0.02, 31.53], [2.99, 4.36, 29.91], [1.56, 5.76, 29.29], [2.99, 0.0, 28.2], [1.57, 1.47, 27.88], [2.98, 1.46, 37.59], [1.55, 2.91, 37.15], [2.98, 2.91, 36.06], [1.55, 4.36, 35.41], [2.98, 2.91, 33.8], [1.55, 4.36, 33.18], [2.98, 4.36, 32.15], [1.55, 2.91, 31.53], [2.98, 1.47, 29.91], [1.56, 2.97, 29.27], [2.99, 2.92, 28.16], [1.54, 4.38, 27.55], [0.13, 4.36, 37.59], [4.41, 0.02, 37.15], [0.13, 0.02, 36.06], [4.41, 1.47, 35.41], [0.13, 0.02, 33.8], [4.41, 1.47, 33.18], [0.13, 1.47, 32.15], [4.41, 0.02, 31.53], [0.12, 4.36, 29.91], [4.41, 0.07, 29.29], [0.13, 0.03, 28.2], [4.39, 1.43, 27.55], [0.13, 1.46, 37.59], [4.41, 2.91, 37.15], [0.13, 2.91, 36.06], [4.41, 4.36, 35.41], [0.13, 2.91, 33.8], [4.41, 4.36, 33.18], [0.13, 4.36, 32.15], [4.41, 2.92, 31.53], [0.13, 1.47, 29.91], [4.41, 2.86, 29.27], [0.13, 2.9, 28.16], [4.43, 4.36, 27.88]], "relaxed_positions_A": [[1.44, 1.78, 7.21], [4.27, 4.01, 7.21], [1.43, 4.23, 7.44], [4.27, 1.55, 7.43], [2.85, 5.78, 8.97], [5.7, 0.0, 8.96], [1.43, 1.44, 9.21], [4.28, 4.35, 9.21], [2.86, 2.89, 9.53], [0.01, 2.9, 9.52], [4.28, 1.47, 11.24], [1.43, 4.32, 11.24], [4.28, 4.74, 11.23], [1.42, 1.05, 11.23], [2.85, 2.9, 12.95], [0.0, 2.9, 12.95], [4.28, 4.35, 13.25], [1.43, 1.44, 13.25], [2.85, 0.0, 13.49], [0.0, 0.0, 13.49], [4.28, 1.51, 15.06], [1.43, 4.28, 15.06], [4.28, 4.03, 15.27], [1.43, 1.76, 15.27], [1.43, 4.65, 17.45], [4.28, 1.14, 17.45], [1.43, 1.39, 17.66], [4.28, 4.41, 17.66], [2.85, 2.9, 19.23], [0.0, 2.9, 19.23], [1.43, 4.34, 19.47], [4.28, 1.45, 19.47], [2.85, 0.0, 19.77], [0.0, 0.0, 19.77], [4.34, 4.35, 21.48], [1.48, 1.44, 21.48], [4.23, 1.81, 21.49], [1.38, 3.98, 21.5], [3.02, 5.6, 23.26], [0.16, 0.2, 23.26], [4.24, 1.47, 23.52], [1.39, 4.33, 23.52], [2.61, 2.68, 23.7], [5.46, 3.12, 23.7], [4.08, 4.45, 25.33], [1.23, 1.35, 25.33], [4.38, 1.16, 25.54], [1.53, 4.64, 25.54], [2.99, 4.35, 37.62], [1.57, 0.01, 37.18], [2.99, 0.01, 36.1], [1.57, 1.46, 35.44], [2.99, 0.01, 33.83], [1.56, 1.46, 33.21], [2.99, 1.46, 32.19], [1.57, 0.01, 31.55], [2.99, 4.35, 29.94], [1.56, 5.77, 29.28], [2.99, -0.0, 28.21], [1.58, 1.46, 27.87], [2.99, 1.46, 37.62], [1.57, 2.9, 37.18], [2.99, 2.91, 36.1], [1.57, 4.36, 35.44], [2.99, 2.91, 33.83], [1.56, 4.35, 33.21], [2.99, 4.35, 32.19], [1.56, 2.91, 31.55], [2.99, 1.46, 29.94], [1.56, 2.94, 29.26], [2.99, 2.92, 28.16], [1.54, 4.37, 27.65], [0.14, 4.35, 37.62], [4.42, 0.01, 37.18], [0.14, 0.01, 36.1], [4.42, 1.46, 35.44], [0.14, 0.01, 33.83], [4.42, 1.46, 33.21], [0.14, 1.46, 32.19], [4.42, 0.01, 31.55], [0.14, 4.35, 29.94], [4.42, 0.04, 29.28], [0.14, 0.02, 28.21], [4.4, 1.44, 27.65], [0.14, 1.46, 37.62], [4.42, 2.9, 37.18], [0.14, 2.91, 36.1], [4.42, 4.36, 35.44], [0.14, 2.91, 33.83], [4.42, 4.35, 33.21], [0.14, 4.35, 32.19], [4.42, 2.91, 31.55], [0.14, 1.46, 29.94], [4.42, 2.87, 29.26], [0.14, 2.89, 28.16], [4.44, 4.35, 27.87]], "largest_force_eV_per_A": 0.025}, "run_times": ["structure search with the learned potential PET-MAD and D3 (96 atoms): 240 s on 16 vCPUs (AMD EPYC).", "r²SCAN+rVV10 potentials and edges of a bulk crystal in our DFT code (24 atoms): 11 s on 16 vCPUs (AMD EPYC).", "HSE06 band edges of a bulk crystal in our DFT code (24 atoms): 8 s on 60 vCPUs (AMD EPYC).", "r²SCAN+rVV10 relaxation of a slab in our DFT code, 5 runs (48 to 96 atoms): 26 to 1,689 s each on 16 vCPUs (Intel Xeon).", "r²SCAN+rVV10 single point of a slab in our DFT code, 5 runs (48 to 96 atoms): 22 to 220 s each on 16 vCPUs (AMD EPYC, Intel Xeon)."]}